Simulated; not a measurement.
{"material": "P-3m1 PdTe₂(0001) on Ia-3 Dy₂O₃(110)", "family": "metals on semiconductors and insulators", "design": {"substrate": "Dy2O3", "film": "PdTe2", "fit": 1}, "method": "One abrupt interface between two stoichiometric slabs in vacuum, at 0 K, with the film strained to the substrate. Indices are on the axes of each space group's standard setting. Each crystal was relaxed beforehand in r²SCAN+rVV10 in VASP. The learned potential PET-MAD ranked its faces and endings, and with D3 chose the arrangement, and but for magnetic metals and some other magnets set the film's thinning and inner displacements and each slab's far face, which DFT holds as they are. r²SCAN+rVV10 in our DFT code (PAW, 480 eV, dipole correction) relaxed up to 6 Å on each side of the interface, and the same atoms of each slab alone, for up to three pairs of endings. The values are those of the pair with the highest work of separation less the cost of its two cuts, which is the potential's less what the bare slabs gain in DFT. Band edges are those of the unstrained bulk crystals in HSE06, plus any spin–orbit shift from r²SCAN in VASP, lined up by the atoms' potentials in each slab's middle, and followed to the interface along any field there.", "check_against_measurements": {"summary": "The barriers were compared with published measurements on 249 pairs, whatever face was measured and with a pair's two barriers related by its measured gap, and were 0.45 eV off for electrons and 0.53 for holes (root mean square), with the largest misses on wide gaps. Their differences between two substrates under one metal beat predicting none, though for electrons only narrowly without the gaps of over 5 eV, but those between two metals on one substrate didn't: they were 0.44 eV off against 0.38, though 70% of those measured at 0.2 eV or more had the right sign. The works were compared with those of 62 pairs, mostly from liquid drops on ceramics or glass and then raised by 28% (the median by which the solid metals' calculated surface energies exceed their liquids' measured surface tensions), and were 0.76 J/m² too high on average, most of all on nitrides, SiC and diamond, and their differences were worse than predicting none (1.04 against 0.54 J/m²). The dipole is unchecked. Where two metals' barriers were calculated to differ by 0.65 eV or more, the measured difference was typically a third of that, so a ranking of metals is the calculation's, and may not hold in real contacts. The 25 electron barriers that were calculated at 0.6 eV or less, with 1.5 eV or more for holes, were 0.5 eV too low on average. About a fifth of the library was added after this comparison: most of its magnets, ordered alloys and semimetals, every crystal of over 24 atoms, and those with Pr, Nd or a noble gas. Eleven electron barriers with those metals, seven of them Cr's, were then 0.77 eV off, or 0.43 without Cr on BN, which was 2.2 eV too low. Three more were stopped unfinished.", "properties": {"electron barrier": {"bar": "missed, with an error in a change of substrate of 0.63 eV, against a bar of 0.40 and 1.31 for predicting no change", "least_change_taken_as_resolved": "0.65 eV"}, "hole barrier": {"bar": "missed, with an error in a change of substrate of 0.80 eV, against a bar of 0.40 and 1.71 for predicting no change", "least_change_taken_as_resolved": "0.8 eV"}}, "failed": {"a barrier's change between two metals on one substrate": "an error of 0.44 eV, against a bar of 0.40 and 0.38 for predicting no change", "work of separation": "an error in a change of 1.04 J/m², against a bar of 0.45 and 0.54 for predicting no change"}}, "known_limit": "Against measurements of liquid metals on crystals with a gap, this method's works of separation did worse than predicting no change. They are those of ideal, clean faces, and can be many times the measured ones, above all on diamond, SiC and nitrides. Where our DFT code holds a lanthanide's 4f shell in the core, it uses pslibrary's PAW files with an added f projector. That projector was set by agreement with VASP, so a repeat in VASP isn't wholly independent.", "warnings": ["The 4f electrons of Dy are held in the core, as for a trivalent atom, by pslibrary's PAW files with an added f projector that was set by agreement with VASP.", "Only those faces of Dy₂O₃ that have small cells were tried, so it may have one of lower energy.", "Nothing tests how far the two crystals would react in time, or whether this interface could be grown. Other faces, endings or oxygen contents can give very different values."], "substrate": {"formula": "Dy2O3", "space_group": "Ia-3", "lattice_lengths_A": [10.57, 10.57, 10.57], "face": "(110)", "cells_in_the_ending": 1, "outer_planes_before_relaxing": "DyO₃, Dy₃O₂ at 0.4 Å, O at 0.6 Å, Dy₃O₃ at 2.1 Å", "on_the_relaxed_bare_face": "each element's outermost atom lies at a depth of 0.0 Å for O and 0.2 Å for Dy", "hse06_gap_eV": 5.49, "r2scan_rvv10_gap_without_spin_orbit_coupling_eV": 4.43, "spin_orbit_coupling_included": true, "bare_ionisation_energy_eV": 6.06, "bare_electron_affinity_eV": 0.57}, "film": {"formula": "PdTe2", "space_group": "P-3m1", "lattice_lengths_A": [4.056, 4.056, 5.169], "face": "(0001)", "cells_in_the_ending": 1, "outer_planes_before_relaxing": "Te, Pd at 1.4 Å, Te at 2.7 Å", "on_the_relaxed_bare_face": "each element's outermost atom lies at a depth of 0.0 Å for Te and 1.4 Å for Pd", "note": "The lattice lengths are the unstrained crystal's, and the bare levels the strained film's.", "bare_work_function_eV": 4.87}, "fit": "11 cells of PdTe₂(0001) on 2 of Dy₂O₃(110), with [5-4-10] along [001], in 158.0 Å² and 299 atoms; the film is strained by +3.7% and −2.8% in the plane and −0.1% along its normal", "values": {"electron_barrier_eV": 3.14, "hole_barrier_eV": 2.35, "work_of_separation_J_per_m2": 0.58, "shortest_distance_across_A": 2.03, "interface_dipole_eV": 1.17}, "standard_errors": {"work_of_separation_J_per_m2": 0.01, "electron_barrier_eV": 0.09, "hole_barrier_eV": 0.09, "interface_dipole_eV": 0.01, "shortest_distance_across_A": 0.01}, "definitions": {"electron_barrier_eV": "The substrate's conduction edge less the Fermi level.", "hole_barrier_eV": "The Fermi level less the substrate's valence edge.", "work_of_separation_J_per_m2": "The energy to part the interface into two relaxed slabs, with the film still strained.", "shortest_distance_across_A": "The shortest distance between an atom of the substrate and one of the film.", "interface_dipole_eV": "How far joining raises the film's levels against the substrate's, from where a common vacuum level puts them.", "standard_errors": "Rough allowances for tied endings, a field in a slab, charge in r²SCAN's bands or a semimetal's gap on the k-mesh. They aren't statistical, and leave out the method's own error."}, "search": ["the learned potential PET-MAD, with D3's dispersion, relaxed 64 placings of 2 pairs of endings, and has a work of separation of 0.61 J/m² for this one", "Dy₂O₃ ends, before relaxing and in one cell of its face, in DyO₃, Dy₃O₂ at 0.4 Å, O at 0.6 Å, Dy₃O₃ at 2.1 Å", "PdTe₂ ends, before relaxing and in one cell of its face, in Te, Pd at 1.4 Å, Te at 2.7 Å", "the potential has no spin, and was given Y in place of Dy"], "other_endings": ["in the same DFT with Dy₂O₃ ending in Dy₃O₃, DyO₃ at 0.4 Å, DyO₃ at 1.9 Å, Dy₃O₂ at 2.2 Å, which ranks 0.01 J/m² behind: electron barrier 3.32 eV, hole barrier 2.17 eV, dipole +1.18 eV and work of separation 0.57 J/m², with a bare ionisation energy of 5.86 eV for Dy₂O₃ and Te–O nearest across (its joined cell's furthest atom, of O, moved 0.49 Å)", "another pair of endings ties with the first, in this ranking or in the potential's alone, so its values could have come first"], "bonding": "shortest distance across 2.03 Å (Te–O, the film's atom first); contacts within 1.17 times their covalent radii and 0.7 Å of both atoms' shortest: Te–O 0.6 per nm² at 2.03 Å, Te–Dy 7.0 per nm² at 3.05–3.84 Å", "structure": {"cell_A": [[6.102, 8.63, 0.0], [-12.205, 8.63, 0.0], [0.0, 0.0, 46.08]], "symbols": "Dy O O O Dy Dy O O O Dy O Dy O O Dy Dy O O Dy O Dy O O O Dy Dy O O O Dy O Dy O O Dy Dy O O Dy O Dy O O O Dy Dy O O O Dy O Dy O O Dy Dy O O Dy O Dy O O O Dy Dy O O O Dy O Dy O O Dy Dy O O Dy O Dy O O O Dy Dy O O O Dy O Dy O O Dy Dy O O Dy O Dy O O O Dy Dy O O O Dy O Dy O O Dy Dy O O Dy O Dy O O O Dy Dy O O O Dy O Dy O O Dy Dy O O Dy O Dy O O O Dy Dy O O O Dy O Dy O O Dy Dy O O Dy O Dy O O O Dy Dy O O O Dy O Dy O O Dy Dy O O Dy O Dy O O O Dy Dy O O O Dy O Dy O O Dy Dy O O Dy O Te Pd Te Te Pd Te Te Pd Te Te Pd Te Te Pd Te Te Pd Te Te Pd Te Te Pd Te Te Pd Te Te Pd Te Te Pd Te Te Pd Te Te Pd Te Te Pd Te Te Pd Te Te Pd Te Te Pd Te Te Pd Te Te Pd Te Te Pd Te Te Pd Te Te Pd Te Te Pd Te Te Pd Te Te Pd Te Te Pd Te Te Pd Te Te Pd Te Te Pd Te Te Pd Te Te Pd Te Te Pd Te Te Pd Te", "substrate_atoms": 200, "positions_from_the_learned_potential_A": [[1.73, 5.12, 6.72], [5.41, 7.99, 6.69], [-7.06, 9.45, 6.68], [-8.28, 13.76, 6.76], [-7.83, 11.55, 6.92], [-1.75, 7.25, 6.94], [-5.72, 11.9, 7.07], [2.04, 3.06, 7.01], [-0.43, 5.51, 6.89], [-4.91, 9.81, 7.1], [-0.76, 8.54, 8.31], [4.39, 6.59, 8.3], [2.03, 6.39, 8.43], [-0.49, 2.27, 8.59], [-1.5, 4.28, 8.56], [-7.66, 8.61, 8.62], [-5.61, 14.95, 8.71], [-8.19, 10.8, 8.95], [-10.52, 10.64, 8.91], [-5.42, 8.72, 8.96], [-1.33, 7.39, 10.32], [-5.62, 11.87, 10.37], [-8.14, 14.23, 10.35], [-0.47, 5.25, 10.46], [1.72, 5.67, 10.55], [-4.4, 9.99, 10.54], [2.05, 3.47, 10.62], [0.83, 7.83, 10.7], [-11.36, 9.42, 10.71], [-7.81, 12.02, 10.77], [3.9, 8.62, 12.09], [-4.77, 13.08, 12.17], [-2.32, 6.71, 12.18], [-8.43, 10.47, 12.32], [4.58, 6.47, 12.41], [1.53, 2.16, 12.41], [-0.73, 2.48, 12.5], [2.32, 6.24, 12.64], [1.72, 8.49, 12.65], [-6.95, 12.95, 12.73], [-4.38, 9.57, 14.03], [2.2, 3.51, 14.11], [-0.85, 5.11, 14.12], [-11.21, 9.49, 14.2], [-1.72, 7.27, 14.28], [-7.82, 11.59, 14.28], [0.47, 7.7, 14.35], [5.11, 7.37, 14.43], [-6.58, 9.72, 14.44], [1.33, 5.53, 14.52], [-6.83, 12.86, 15.82], [1.33, 2.3, 15.9], [-4.05, 10.74, 15.91], [2.58, 6.61, 16.06], [-7.63, 8.63, 16.14], [-1.53, 4.32, 16.14], [-8.68, 10.65, 16.23], [-2.05, 6.52, 16.37], [-7.43, 14.96, 16.38], [0.73, 4.4, 16.46], [-7.43, 11.73, 17.77], [0.47, 7.54, 17.85], [-11.21, 9.89, 17.86], [-6.58, 9.56, 17.94], [-4.38, 9.99, 18.01], [1.72, 5.67, 18.01], [5.11, 7.77, 18.09], [-5.25, 12.15, 18.17], [-8.3, 13.75, 18.18], [-1.72, 7.69, 18.25], [0.83, 4.33, 19.55], [-7.83, 8.77, 19.66], [-8.43, 11.02, 19.63], [-5.39, 14.78, 19.83], [-10.66, 10.79, 19.86], [4.58, 6.48, 19.89], [2.33, 6.8, 19.94], [-3.78, 10.54, 20.11], [-1.32, 4.19, 20.11], [-10.04, 8.62, 20.22], [1.73, 5.31, 21.52], [5.19, 7.83, 21.69], [-6.94, 9.46, 21.57], [-8.17, 13.83, 21.66], [-7.79, 11.62, 21.76], [-1.75, 7.27, 21.87], [-5.58, 12.01, 21.89], [2.06, 3.09, 21.84], [-0.47, 5.38, 21.96], [-4.71, 9.84, 22.11], [-0.72, 8.66, 23.21], [4.34, 6.62, 23.36], [2.1, 6.63, 23.22], [-0.38, 2.38, 23.5], [-1.5, 4.34, 23.54], [-7.59, 8.65, 23.54], [-5.81, 14.66, 23.59], [-8.23, 10.84, 23.73], [-10.41, 10.57, 23.64], [-5.41, 8.7, 23.88], [-1.32, 13.75, 6.72], [-3.74, 7.99, 6.69], [2.09, 9.45, 6.68], [-5.23, 5.13, 6.76], [1.32, 11.55, 6.92], [-4.8, 15.88, 6.94], [-2.67, 3.27, 7.07], [-1.01, 11.7, 7.01], [-3.49, 14.14, 6.89], [4.25, 9.81, 7.1], [-9.91, 8.54, 8.31], [-4.77, 6.59, 8.3], [-7.12, 6.39, 8.43], [-3.54, 10.9, 8.59], [-4.55, 12.91, 8.56], [1.5, 8.61, 8.62], [-2.56, 6.32, 8.71], [0.96, 10.8, 8.95], [-1.37, 10.64, 8.91], [3.73, 8.72, 8.96], [-4.38, 16.02, 10.32], [-2.57, 3.24, 10.37], [-5.09, 5.6, 10.35], [-3.53, 13.88, 10.46], [-7.43, 5.67, 10.55], [-1.35, 1.36, 10.54], [-1.0, 12.1, 10.62], [-8.32, 7.83, 10.7], [-2.2, 9.42, 10.71], [-4.76, 3.39, 10.77], [-5.25, 8.62, 12.09], [-1.72, 4.45, 12.17], [-5.38, 15.34, 12.18], [0.73, 10.47, 12.32], [-4.58, 6.47, 12.41], [-1.53, 10.79, 12.41], [-3.78, 11.11, 12.5], [-6.83, 6.24, 12.64], [-7.43, 8.49, 12.65], [-3.9, 4.32, 12.73], [-1.33, 0.94, 14.03], [-0.85, 12.14, 14.11], [-3.9, 13.74, 14.12], [-2.05, 9.49, 14.2], [-4.77, 15.9, 14.28], [1.33, 11.59, 14.28], [-8.68, 7.7, 14.35], [-4.05, 7.37, 14.43], [2.58, 9.72, 14.44], [-1.72, 14.16, 14.52], [-3.78, 4.23, 15.82], [-1.72, 10.93, 15.9], [-1.0, 2.11, 15.91], [-6.58, 6.61, 16.06], [1.53, 8.63, 16.14], [-4.58, 12.95, 16.14], [0.47, 10.65, 16.23], [-5.11, 15.15, 16.37], [-4.38, 6.33, 16.38], [-2.32, 13.03, 16.46], [-4.38, 3.1, 17.77], [-8.68, 7.54, 17.85], [-2.05, 9.89, 17.86], [2.58, 9.56, 17.94], [-1.33, 1.36, 18.01], [-7.43, 5.67, 18.01], [-4.05, 7.77, 18.09], [-2.2, 3.52, 18.17], [-5.25, 5.12, 18.18], [-10.88, 7.69, 18.25], [-2.22, 12.94, 19.55], [1.33, 8.78, 19.66], [0.74, 11.01, 19.65], [-2.32, 6.15, 19.81], [-1.53, 10.78, 19.89], [-4.58, 6.49, 19.89], [-6.83, 6.8, 19.94], [-0.73, 1.91, 20.13], [-4.37, 12.79, 20.12], [-0.86, 8.62, 20.2], [-7.42, 5.29, 21.53], [-3.92, 7.81, 21.63], [2.27, 9.45, 21.61], [-5.12, 5.19, 21.64], [1.36, 11.64, 21.76], [-4.79, 15.86, 21.87], [-2.52, 3.39, 21.87], [-0.97, 11.7, 21.88], [-3.53, 13.99, 21.96], [-1.64, 1.27, 22.06], [-9.89, 8.57, 23.26], [-4.82, 6.67, 23.39], [-7.08, 6.52, 23.26], [-3.39, 11.01, 23.43], [-4.53, 12.9, 23.55], [1.47, 8.69, 23.52], [-2.71, 6.1, 23.6], [0.96, 10.88, 23.76], [-1.25, 10.66, 23.74], [3.8, 8.8, 24.15], [-9.5, 7.88, 39.4], [-11.7, 8.72, 38.05], [-10.02, 10.34, 36.7], [-9.43, 8.06, 34.27], [-11.64, 8.89, 32.91], [-9.96, 10.5, 31.55], [-9.39, 8.21, 29.18], [-11.63, 9.0, 27.72], [-9.91, 10.69, 26.64], [-5.61, 8.67, 39.4], [-7.81, 9.51, 38.05], [-6.14, 11.13, 36.7], [-5.55, 8.84, 34.27], [-7.75, 9.67, 32.91], [-6.08, 11.29, 31.55], [-5.46, 9.03, 29.14], [-7.67, 9.86, 27.84], [-5.96, 11.48, 26.39], [-4.5, 12.59, 39.4], [-6.7, 13.43, 38.05], [-5.03, 15.05, 36.7], [-4.44, 12.76, 34.27], [-6.64, 13.6, 32.91], [-4.97, 15.21, 31.55], [-4.39, 12.92, 29.16], [-6.56, 13.74, 27.8], [-4.86, 15.34, 26.44], [-2.84, 5.53, 39.4], [-5.04, 6.37, 38.05], [-3.36, 7.99, 36.7], [-2.77, 5.7, 34.27], [-4.98, 6.53, 32.91], [-3.31, 8.15, 31.55], [-2.78, 5.92, 29.16], [-4.9, 6.74, 27.75], [-3.2, 8.37, 26.39], [-1.73, 9.45, 39.4], [-3.93, 10.29, 38.05], [-2.25, 11.91, 36.7], [-1.66, 9.63, 34.27], [-3.87, 10.46, 32.91], [-2.2, 12.07, 31.55], [-1.62, 9.82, 29.15], [-3.8, 10.63, 27.77], [-2.17, 12.3, 26.41], [-0.62, 13.38, 39.4], [-2.82, 14.22, 38.05], [-7.25, 7.21, 36.7], [-6.66, 4.92, 34.27], [-2.76, 14.38, 32.91], [-7.19, 7.37, 31.55], [-6.54, 5.1, 29.16], [-2.71, 14.57, 27.86], [-7.18, 7.57, 26.54], [-0.06, 2.39, 39.4], [-2.27, 3.23, 38.05], [-0.59, 4.85, 36.7], [0.0, 2.57, 34.27], [-2.21, 3.4, 32.91], [-0.53, 5.01, 31.55], [-0.08, 2.68, 28.97], [-2.2, 3.61, 27.65], [-0.44, 5.23, 26.45], [1.05, 6.32, 39.4], [-1.16, 7.16, 38.05], [0.52, 8.78, 36.7], [1.11, 6.49, 34.27], [-1.1, 7.32, 32.91], [0.58, 8.94, 31.55], [1.17, 6.69, 29.21], [-1.09, 7.49, 27.84], [0.57, 9.09, 26.54], [2.15, 10.24, 39.4], [-0.05, 11.08, 38.05], [-4.47, 4.07, 36.7], [2.22, 10.41, 34.27], [0.01, 11.24, 32.91], [-4.42, 4.23, 31.55], [2.33, 10.59, 29.02], [0.07, 11.45, 27.76], [-4.41, 4.47, 26.33], [-8.39, 11.81, 39.4], [1.62, 4.02, 38.05], [3.3, 5.64, 36.7], [-8.32, 11.98, 34.27], [1.68, 4.18, 32.91], [3.35, 5.8, 31.55], [-8.26, 12.18, 29.23], [1.71, 4.36, 27.84], [3.45, 5.91, 26.47], [4.93, 7.1, 39.4], [2.73, 7.94, 38.05], [4.4, 9.56, 36.7], [4.99, 7.27, 34.27], [2.79, 8.1, 32.91], [4.46, 9.72, 31.55], [5.03, 7.43, 29.09], [2.85, 8.25, 27.71], [4.37, 9.66, 25.96]], "relaxed_positions_A": [[1.73, 5.12, 6.72], [5.41, 7.99, 6.69], [-7.06, 9.45, 6.68], [-8.28, 13.76, 6.76], [-7.83, 11.55, 6.92], [-1.75, 7.25, 6.94], [-5.72, 11.9, 7.07], [2.04, 3.06, 7.01], [-0.43, 5.51, 6.89], [-4.91, 9.81, 7.1], [-0.76, 8.54, 8.31], [4.39, 6.59, 8.3], [2.03, 6.39, 8.43], [-0.49, 2.27, 8.59], [-1.5, 4.28, 8.56], [-7.66, 8.61, 8.62], [-5.61, 14.95, 8.71], [-8.19, 10.8, 8.95], [-10.52, 10.64, 8.91], [-5.42, 8.72, 8.96], [-1.33, 7.39, 10.32], [-5.62, 11.87, 10.37], [-8.14, 14.23, 10.35], [-0.47, 5.25, 10.46], [1.72, 5.67, 10.55], [-4.4, 9.99, 10.54], [2.05, 3.47, 10.62], [0.83, 7.83, 10.7], [-11.36, 9.42, 10.71], [-7.81, 12.02, 10.77], [3.9, 8.62, 12.09], [-4.77, 13.08, 12.17], [-2.32, 6.71, 12.18], [-8.43, 10.47, 12.32], [4.58, 6.47, 12.41], [1.53, 2.16, 12.41], [-0.73, 2.48, 12.5], [2.32, 6.24, 12.64], [1.72, 8.49, 12.65], [-6.95, 12.95, 12.73], [-4.38, 9.57, 14.03], [2.2, 3.51, 14.11], [-0.85, 5.11, 14.12], [-11.21, 9.49, 14.2], [-1.72, 7.27, 14.28], [-7.82, 11.59, 14.28], [0.47, 7.7, 14.35], [5.11, 7.37, 14.43], [-6.58, 9.72, 14.44], [1.33, 5.53, 14.52], [-6.83, 12.86, 15.82], [1.33, 2.3, 15.9], [-4.05, 10.74, 15.91], [2.58, 6.61, 16.06], [-7.63, 8.63, 16.14], [-1.53, 4.32, 16.14], [-8.68, 10.65, 16.23], [-2.05, 6.52, 16.37], [-7.43, 14.96, 16.38], [0.73, 4.4, 16.46], [-7.43, 11.73, 17.77], [0.47, 7.54, 17.85], [-11.21, 9.89, 17.86], [-6.58, 9.56, 17.94], [-4.38, 9.99, 18.01], [1.72, 5.67, 18.01], [5.11, 7.77, 18.09], [-5.25, 12.15, 18.17], [-8.3, 13.75, 18.18], [-1.72, 7.69, 18.25], [0.83, 4.32, 19.55], [-7.83, 8.77, 19.64], [-8.43, 11.02, 19.64], [-5.39, 14.79, 19.82], [-10.66, 10.79, 19.84], [4.58, 6.48, 19.87], [2.33, 6.8, 19.94], [-3.78, 10.54, 20.12], [-1.32, 4.19, 20.09], [-10.03, 8.63, 20.21], [1.74, 5.3, 21.5], [5.19, 7.83, 21.68], [-6.94, 9.46, 21.56], [-8.16, 13.82, 21.65], [-7.8, 11.61, 21.75], [-1.76, 7.26, 21.84], [-5.58, 12.02, 21.89], [2.06, 3.09, 21.83], [-0.47, 5.38, 21.95], [-4.72, 9.85, 22.1], [-0.71, 8.67, 23.17], [4.35, 6.61, 23.32], [2.11, 6.61, 23.21], [-0.43, 2.35, 23.54], [-1.51, 4.35, 23.5], [-7.6, 8.65, 23.49], [-5.79, 14.67, 23.6], [-8.24, 10.83, 23.74], [-10.43, 10.57, 23.62], [-5.43, 8.7, 23.89], [-1.32, 13.75, 6.72], [-3.74, 7.99, 6.69], [2.09, 9.45, 6.68], [-5.23, 5.13, 6.76], [1.32, 11.55, 6.92], [-4.8, 15.88, 6.94], [-2.67, 3.27, 7.07], [-1.01, 11.7, 7.01], [-3.49, 14.14, 6.89], [4.25, 9.81, 7.1], [-9.91, 8.54, 8.31], [-4.77, 6.59, 8.3], [-7.12, 6.39, 8.43], [-3.54, 10.9, 8.59], [-4.55, 12.91, 8.56], [1.5, 8.61, 8.62], [-2.56, 6.32, 8.71], [0.96, 10.8, 8.95], [-1.37, 10.64, 8.91], [3.73, 8.72, 8.96], [-4.38, 16.02, 10.32], [-2.57, 3.24, 10.37], [-5.09, 5.6, 10.35], [-3.53, 13.88, 10.46], [-7.43, 5.67, 10.55], [-1.35, 1.36, 10.54], [-1.0, 12.1, 10.62], [-8.32, 7.83, 10.7], [-2.2, 9.42, 10.71], [-4.76, 3.39, 10.77], [-5.25, 8.62, 12.09], [-1.72, 4.45, 12.17], [-5.38, 15.34, 12.18], [0.73, 10.47, 12.32], [-4.58, 6.47, 12.41], [-1.53, 10.79, 12.41], [-3.78, 11.11, 12.5], [-6.83, 6.24, 12.64], [-7.43, 8.49, 12.65], [-3.9, 4.32, 12.73], [-1.33, 0.94, 14.03], [-0.85, 12.14, 14.11], [-3.9, 13.74, 14.12], [-2.05, 9.49, 14.2], [-4.77, 15.9, 14.28], [1.33, 11.59, 14.28], [-8.68, 7.7, 14.35], [-4.05, 7.37, 14.43], [2.58, 9.72, 14.44], [-1.72, 14.16, 14.52], [-3.78, 4.23, 15.82], [-1.72, 10.93, 15.9], [-1.0, 2.11, 15.91], [-6.58, 6.61, 16.06], [1.53, 8.63, 16.14], [-4.58, 12.95, 16.14], [0.47, 10.65, 16.23], [-5.11, 15.15, 16.37], [-4.38, 6.33, 16.38], [-2.32, 13.03, 16.46], [-4.38, 3.1, 17.77], [-8.68, 7.54, 17.85], [-2.05, 9.89, 17.86], [2.58, 9.56, 17.94], [-1.33, 1.36, 18.01], [-7.43, 5.67, 18.01], [-4.05, 7.77, 18.09], [-2.2, 3.52, 18.17], [-5.25, 5.12, 18.18], [-10.88, 7.69, 18.25], [-2.22, 12.94, 19.55], [1.32, 8.77, 19.64], [0.74, 11.01, 19.65], [-2.32, 6.16, 19.82], [-1.53, 10.77, 19.88], [-4.58, 6.49, 19.88], [-6.83, 6.8, 19.95], [-0.73, 1.92, 20.13], [-4.37, 12.79, 20.11], [-0.86, 8.62, 20.2], [-7.4, 5.28, 21.51], [-3.93, 7.81, 21.63], [2.27, 9.44, 21.6], [-5.11, 5.19, 21.63], [1.36, 11.64, 21.74], [-4.8, 15.86, 21.84], [-2.52, 3.39, 21.84], [-0.95, 11.7, 21.87], [-3.53, 14.0, 21.94], [-1.66, 1.27, 22.03], [-9.9, 8.59, 23.21], [-4.83, 6.67, 23.35], [-7.09, 6.51, 23.25], [-3.38, 11.01, 23.41], [-4.5, 12.91, 23.51], [1.47, 8.68, 23.48], [-2.72, 6.1, 23.59], [0.99, 10.88, 23.75], [-1.24, 10.66, 23.72], [3.78, 8.79, 24.18], [-9.45, 7.9, 39.42], [-11.65, 8.74, 38.07], [-9.97, 10.36, 36.72], [-9.38, 8.08, 34.29], [-11.59, 8.91, 32.93], [-9.91, 10.52, 31.57], [-9.38, 8.2, 29.16], [-11.61, 8.98, 27.67], [-9.9, 10.7, 26.62], [-5.56, 8.69, 39.42], [-7.76, 9.53, 38.07], [-6.09, 11.15, 36.72], [-5.5, 8.86, 34.29], [-7.71, 9.69, 32.93], [-6.03, 11.31, 31.57], [-5.47, 9.05, 29.13], [-7.68, 9.86, 27.85], [-5.99, 11.49, 26.39], [-4.45, 12.61, 39.42], [-6.65, 13.45, 38.07], [-4.98, 15.07, 36.72], [-4.39, 12.78, 34.29], [-6.6, 13.62, 32.93], [-4.92, 15.23, 31.57], [-4.39, 12.93, 29.17], [-6.55, 13.76, 27.8], [-4.82, 15.29, 26.39], [-2.79, 5.55, 39.42], [-4.99, 6.39, 38.07], [-3.31, 8.01, 36.72], [-2.72, 5.72, 34.29], [-4.93, 6.55, 32.93], [-3.26, 8.17, 31.57], [-2.78, 5.97, 29.13], [-4.92, 6.76, 27.74], [-3.2, 8.39, 26.37], [-1.68, 9.47, 39.42], [-3.88, 10.31, 38.07], [-2.2, 11.93, 36.72], [-1.61, 9.65, 34.29], [-3.82, 10.48, 32.93], [-2.15, 12.09, 31.57], [-1.62, 9.85, 29.15], [-3.81, 10.65, 27.77], [-2.17, 12.3, 26.42], [-0.57, 13.4, 39.42], [-2.77, 14.24, 38.07], [-7.2, 7.23, 36.72], [-6.61, 4.94, 34.29], [-2.71, 14.4, 32.93], [-7.14, 7.39, 31.57], [-6.53, 5.09, 29.16], [-2.69, 14.55, 27.87], [-7.19, 7.57, 26.53], [-0.02, 2.41, 39.42], [-2.22, 3.25, 38.07], [-0.54, 4.87, 36.72], [0.05, 2.59, 34.29], [-2.16, 3.42, 32.93], [-0.48, 5.03, 31.57], [-0.09, 2.68, 28.88], [-2.2, 3.65, 27.58], [-0.42, 5.27, 26.43], [1.09, 6.34, 39.42], [-1.11, 7.18, 38.07], [0.57, 8.8, 36.72], [1.16, 6.51, 34.29], [-1.05, 7.34, 32.93], [0.63, 8.96, 31.57], [1.17, 6.71, 29.2], [-1.08, 7.53, 27.84], [0.56, 9.1, 26.51], [2.2, 10.26, 39.42], [0.0, 11.1, 38.07], [-4.42, 4.09, 36.72], [2.27, 10.43, 34.29], [0.06, 11.26, 32.93], [-4.37, 4.25, 31.57], [2.35, 10.62, 28.95], [0.07, 11.46, 27.74], [-4.44, 4.49, 26.3], [-8.34, 11.83, 39.42], [1.67, 4.04, 38.07], [3.34, 5.66, 36.72], [-8.27, 12.0, 34.29], [1.73, 4.2, 32.93], [3.4, 5.82, 31.57], [-8.26, 12.2, 29.22], [1.72, 4.38, 27.83], [3.46, 5.9, 26.45], [4.98, 7.12, 39.42], [2.78, 7.96, 38.07], [4.45, 9.58, 36.72], [5.04, 7.29, 34.29], [2.84, 8.12, 32.93], [4.51, 9.74, 31.57], [5.03, 7.46, 29.06], [2.85, 8.26, 27.68], [4.39, 9.64, 25.92]], "largest_force_eV_per_A": 0.075}, "run_times": ["structure search with the learned potential PET-MAD and D3 (299 atoms): 572 s on 16 vCPUs (AMD EPYC).", "r²SCAN+rVV10 potentials and edges of a bulk crystal in our DFT code (40 atoms): 9 s on 16 vCPUs (AMD EPYC).", "HSE06 band edges of a bulk crystal in our DFT code (40 atoms): 116 s on 60 vCPUs (AMD EPYC).", "r²SCAN+rVV10 relaxation of a slab in our DFT code, 6 runs (99 to 299 atoms): 201 to 4,354 s each on 16 vCPUs (Intel Xeon).", "r²SCAN+rVV10 single point of a slab in our DFT code, 2 runs (299 atoms): 497 to 591 s each on 60 vCPUs (Intel Xeon).", "r²SCAN+rVV10 single point of a slab in our DFT code, 3 runs (99 to 200 atoms): 152 to 289 s each on 16 vCPUs (Intel Xeon)."]}